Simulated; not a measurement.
{"title": "Native point defects in Al3Sc", "crystal": {"formula": "Al3Sc", "structure": "L12", "space group": "Pm-3m (221)", "r²SCAN conventional cell's edges in Å, and its angles": [4.087, 4.087, 4.087, 90.0, 90.0, 90.0]}, "method": "Plane-wave PAW DFT in our DFT code, in a periodic cell of 108 sites, at the perfect crystal's lattice at 0 K, with no spin–orbit coupling or zero-point energy. The learned potential PET-MAD proposed the starting structures, and gives none of the values. Structures and vibrations are r²SCAN's, without spin, with 0.25 eV of Gaussian smearing and k-points about 0.26 Å⁻¹ apart. Energies are single points on an interpolated mesh that is three times as fine, extrapolated from 0.15 eV of smearing to none, each with a search for lower electronic and magnetic states at 0.36 Å⁻¹. PBEsol and RPBE take those structures, scaled to their own volumes of the crystal. The smooth cutoff's middle is 360 eV in r²SCAN and 360 eV in the others. Each energy is corrected to zero pressure, by r²SCAN's stress and bulk modulus. The vibrations of 2 higher forms were run separately, in 2 minutes on an H100, and aren't among its listed runs.", "lab_check": "This method missed its lab check. The main method differed from the measured values of 12 energies of vacancies' formation and migration by 12% on average; 5 elements' activation energies of self-diffusion by 3% on average; 5 elements' diffusion coefficients at high temperatures by a factor of 6.9 on average (all too low); 7 tracers' activation energies in compounds by 27% on average (5 too high); and 4 tracers' diffusion coefficients in compounds by a factor of 110 on average (all too low). Those are in Al, Co, Cu, Mo, MoSi2, Ni2Si, Ni3Al, NiAl, TiAl and W, and we found no firm value for Ru, Rh or Ir. Only the compounds' tracers were outside our limits. Compounds were taken as exactly stoichiometric, though a slight excess of one element can move their energies by more than these misses.", "our_tests": "In r²SCAN, in five or six crystals of high symmetry, cells of over twice the size moved 24 single defects' formation energies by 2% on average (0.13 eV at most), and 10 vacancies' barriers by 2% (0.08 eV). One of those cells' 9 searches for an interstitial missed its lowest form, by 0.2 eV. Denser k-points moved such energies by under 1% on average, and prefactors by up to threefold. A second search, on another potential, repeated 20 of 20 defects' barriers, and VASP's single points differed on 13 by under 1% on average (0.04 eV at most). A search can still miss a lower form or route. ", "about": "Defects are dilute and in equilibrium, which a real film may be far from at 400 °C or less. All methods take their entropies from r²SCAN's classical harmonic vibrations, with any under 1.0 THz raised to that, and with an even thermal expansion to first order. Electrons' and spins' entropies are left out. A compound's formation energies are effective ones: the slope of the Arrhenius plot of a defect's number at 300 °C, at a fixed composition, which is about zero for the defect that holds an excess. An excess of either element is held in solution, though a real crystal may shed it as another phase. Lengths are in Å, volumes in Å³, charges in e and moments in μB. Bader charges are rough, and are left out where the program found their basins unstable.", "search": "Each unlike site's vacancy or antisite was shaken, and an extra atom was tried in the holes and as dumbbells. DFT relaxed the lowest few of each. A compound's vacancy may fall lower by taking in an atom of the other element, which isn't sought here.", "supercell": [[12.2599, 0.0, 0.0], [0.0, 12.2599, 0.0], [0.0, 0.0, 12.2599]], "perfect crystal, in r²SCAN": {"Al": {"mean Bader charge": -0.42, "mean Bader volume": 18.9}, "Sc": {"mean Bader charge": 1.26, "mean Bader volume": 11.5}}, "sets of far-apart defects that keep the composition, eV": {"the vacancies of one formula unit": {"r²SCAN": 5.07, "PBEsol": 5.16, "RPBE": 4.32}, "one antisite of each kind": {"r²SCAN": 3.59, "PBEsol": 3.35, "RPBE": 3.06}, "Al's vacancy and interstitial": {"r²SCAN": 4.36, "PBEsol": 4.5, "RPBE": 3.91}, "Sc's vacancy and interstitial": {"r²SCAN": 5.77, "PBEsol": 5.78, "RPBE": 5.06}}, "defects": [{"defect": "Al vacancy", "stoichiometric": {"effective formation energy, eV": {"r²SCAN": 1.27, "PBEsol": 1.29, "RPBE": 1.08}}, "0.2 at.% more Al": {"effective formation energy, eV": {"r²SCAN": 1.69, "PBEsol": 1.71, "RPBE": 1.45}}, "0.2 at.% more Sc": {"effective formation energy, eV": {"r²SCAN": 0.83, "PBEsol": 0.87, "RPBE": 0.7}}, "r²SCAN relaxation volume": -0.8, "in r²SCAN": {"parts": [{"part": "Al vacancy", "neighbours": {"Al": "8 at 2.86", "Sc": "4 at 2.90"}, "neighbours in the perfect cell": {"Al": "8 at 2.89", "Sc": "4 at 2.89"}, "neighbours' mean Bader charges": {"Al": -0.44, "Sc": 1.27}}]}, "structure": {"elements, in order": "Al80Sc27", "positions": [[2.0222, 0.0278, 2.0434], [2.022, 2.0435, 0.0279], [0.0, 2.0432, 6.0973], [2.0413, 0.0007, 6.1271], [2.0222, 2.0433, 4.0589], [0.0, 2.0434, 10.2496], [2.0413, 0.0008, 10.2197], [2.0445, 2.0433, 8.1734], [-0.0001, 6.0971, 2.0433], [2.022, 4.0587, 2.0433], [2.0413, 6.1271, 0.0007], [0.0, 6.133, 6.1329], [2.0413, 4.0859, 6.127], [2.0413, 6.1269, 4.086], [0.0, 6.133, 10.2136], [2.0413, 4.086, 10.2196], [2.0435, 6.129, 8.1733], [0.0, 10.2493, 2.0434], [2.0445, 8.1731, 2.0433], [2.0413, 10.2196, 0.0009], [0.0001, 10.2136, 6.133], [2.0435, 8.1733, 6.1289], [2.0414, 10.2195, 4.0859], [0.0, 10.2137, 10.2137], [2.0435, 8.1733, 10.2177], [2.0435, 10.2177, 8.1733], [4.1063, 2.0434, 2.0434], [6.1299, 0.0015, 2.0433], [6.1298, 2.0433, 0.0016], [4.0707, 2.0433, 6.1219], [6.13, 0.0039, 6.1242], [6.1299, 2.0433, 4.0852], [4.0704, 2.0434, 10.2248], [6.1299, 0.0038, 10.2225], [6.1299, 2.0433, 8.1733], [4.0706, 6.1219, 2.0433], [6.1299, 4.0852, 2.0434], [6.1299, 6.1243, 0.0038], [4.0847, 6.1272, 6.1273], [6.1299, 4.0826, 6.1242], [6.13, 6.1242, 4.083], [4.0848, 6.1273, 10.2193], [6.1298, 4.0829, 10.2224], [6.1299, 6.1291, 8.1733], [4.0707, 10.2247, 2.0434], [6.1299, 8.1734, 2.0433], [6.1299, 10.2225, 0.004], [4.0847, 10.2194, 6.1272], [6.13, 8.1733, 6.1292], [6.1299, 10.2224, 4.0827], [4.0847, 10.2193, 10.2194], [6.1299, 8.1733, 10.2175], [6.1299, 10.2175, 8.1734], [8.1535, 2.0434, 2.0434], [10.2377, 0.028, 2.0434], [10.2378, 2.0434, 0.028], [8.1892, 2.0433, 6.1219], [10.2187, 0.0007, 6.1271], [10.2376, 2.0433, 4.0589], [8.1893, 2.0433, 10.2248], [10.2186, 0.0007, 10.2196], [10.2154, 2.0433, 8.1734], [8.1893, 6.1219, 2.0434], [10.2377, 4.0588, 2.0432], [10.2184, 6.1271, 0.0007], [8.175, 6.1273, 6.1273], [10.2184, 4.0858, 6.1271], [10.2185, 6.127, 4.086], [8.1749, 6.1274, 10.2193], [10.2184, 4.0859, 10.2196], [10.2163, 6.129, 8.1732], [8.1892, 10.2248, 2.0433], [10.2154, 8.1732, 2.0433], [10.2185, 10.2196, 0.0007], [8.1753, 10.2193, 6.1273], [10.2164, 8.1732, 6.129], [10.2187, 10.2195, 4.0861], [8.175, 10.2194, 10.2194], [10.2163, 8.1734, 10.2176], [10.2164, 10.2177, 8.1733], [0.0001, -0.0107, -0.0105], [0.0, -0.0107, 4.0973], [0.0001, 0.0082, 8.1734], [-0.0001, 4.0976, -0.0108], [0.0, 4.0972, 4.0973], [0.0, 4.0785, 8.1733], [-0.0001, 8.1734, 0.0081], [0.0, 8.1732, 4.0785], [0.0, 8.1733, 8.1733], [4.0847, 0.0025, 0.0025], [4.0849, 0.0024, 4.0843], [4.0888, 0.0007, 8.1734], [4.0849, 4.0843, 0.0025], [4.0848, 4.0843, 4.0842], [4.0887, 4.0859, 8.1733], [4.0888, 8.1733, 0.0008], [4.0888, 8.1732, 4.086], [4.0874, 8.1733, 8.1732], [8.175, 0.0025, 0.0025], [8.1751, 0.0024, 4.0843], [8.171, 0.0008, 8.1734], [8.1748, 4.0843, 0.0024], [8.175, 4.0842, 4.0842], [8.171, 4.0859, 8.1734], [8.171, 8.1734, 0.0008], [8.1711, 8.1733, 4.086], [8.1725, 8.1733, 8.1732]]}}, {"defect": "Sc vacancy", "stoichiometric": {"effective formation energy, eV": {"r²SCAN": 1.27, "PBEsol": 1.3, "RPBE": 1.08}}, "0.2 at.% more Al": {"effective formation energy, eV": {"r²SCAN": -0.01, "PBEsol": 0.02, "RPBE": -0.02}, "log10 of its share of the sites at 400 °C": {"r²SCAN": -2.6, "PBEsol": -3.1, "RPBE": -2.7}}, "0.2 at.% more Sc": {"effective formation energy, eV": {"r²SCAN": 2.59, "PBEsol": 2.54, "RPBE": 2.22}}, "r²SCAN relaxation volume": -6.2, "in r²SCAN": {"parts": [{"part": "Sc vacancy", "neighbours": {"Al": "12 at 2.81"}, "neighbours in the perfect cell": {"Al": "12 at 2.89"}, "neighbours' mean Bader charges": {"Al": -0.31}}]}, "structure": {"elements, in order": "Al81Sc26", "positions": [[-0.0001, 1.9901, 1.9899], [1.9894, 0.0003, 1.9896], [1.9896, 1.9899, 0.0], [-0.0001, 2.0457, 6.1298], [2.0454, 0.0, 6.1298], [2.0331, 2.0331, 4.0771], [0.0, 1.9897, 10.2702], [1.9894, 0.0003, 10.2703], [2.0331, 2.0332, 8.1827], [-0.0001, 6.1299, 2.0454], [2.0331, 4.077, 2.033], [2.0455, 6.1299, 0.0001], [0.0001, 6.13, 6.1299], [2.0432, 4.0832, 6.13], [2.0431, 6.13, 4.0829], [0.0002, 6.1299, 10.2145], [2.0332, 4.0771, 10.2269], [2.0431, 6.13, 8.1768], [0.0, 10.2702, 1.9898], [2.033, 8.1829, 2.0329], [1.9897, 10.2704, 0.0], [0.0, 10.2144, 6.1298], [2.043, 8.1769, 6.1299], [2.0329, 10.2269, 4.0771], [0.0001, 10.2704, 10.2702], [2.0331, 8.1828, 10.227], [2.033, 10.2268, 8.1828], [4.0772, 2.0331, 2.033], [6.13, -0.0001, 2.0454], [6.13, 2.0453, 0.0], [4.083, 2.043, 6.13], [6.1299, 0.0002, 6.1299], [6.13, 2.043, 4.083], [4.0772, 2.033, 10.2269], [6.13, -0.0001, 10.2145], [6.1299, 2.0429, 8.1768], [4.0832, 6.13, 2.0428], [6.1301, 4.0832, 2.0429], [6.1301, 6.13, -0.0002], [4.0865, 6.1301, 6.13], [6.13, 4.0866, 6.13], [6.13, 6.1302, 4.0864], [4.0831, 6.13, 10.217], [6.1301, 4.083, 10.2168], [6.1299, 6.1301, 8.1736], [4.0769, 10.227, 2.0328], [6.13, 8.1769, 2.0428], [6.13, 10.2147, 0.0], [4.083, 10.2171, 6.1299], [6.1299, 8.1736, 6.13], [6.1299, 10.2169, 4.0831], [4.0771, 10.227, 10.2271], [6.13, 8.177, 10.217], [6.1299, 10.217, 8.1767], [8.1827, 2.033, 2.033], [10.2702, 0.0003, 1.9898], [10.2703, 1.9897, -0.0001], [8.1769, 2.043, 6.13], [10.2145, -0.0001, 6.1299], [10.2267, 2.0332, 4.077], [8.1829, 2.033, 10.2268], [10.2706, 0.0001, 10.27], [10.227, 2.033, 8.1827], [8.1769, 6.1301, 2.0428], [10.2268, 4.0771, 2.033], [10.2145, 6.1299, 0.0], [8.1734, 6.1301, 6.13], [10.2168, 4.0832, 6.13], [10.2168, 6.13, 4.083], [8.177, 6.1301, 10.2169], [10.2269, 4.0772, 10.2269], [10.2171, 6.13, 8.1768], [8.1829, 10.227, 2.0329], [10.2271, 8.1828, 2.0328], [10.2704, 10.2703, -0.0002], [8.1768, 10.2169, 6.1301], [10.217, 8.1769, 6.13], [10.227, 10.2268, 4.077], [8.183, 10.2269, 10.2269], [10.227, 8.1828, 10.227], [10.227, 10.2269, 8.1829], [-0.0002, 0.0002, 4.0981], [0.0002, 0.0001, 8.1613], [0.0001, 4.0981, 0.0], [0.0, 4.0875, 4.0873], [0.0001, 4.0873, 8.1727], [0.0002, 8.1616, -0.0001], [0.0001, 8.1725, 4.0872], [0.0001, 8.1727, 8.1727], [4.098, 0.0001, 0.0], [4.0871, 0.0, 4.087], [4.087, 0.0, 8.1728], [4.0874, 4.0872, 0.0], [4.0787, 4.0786, 4.0785], [4.0786, 4.0785, 8.1815], [4.0873, 8.1727, -0.0001], [4.0785, 8.1815, 4.0784], [4.0786, 8.1815, 8.1816], [8.1621, 0.0, -0.0002], [8.1726, -0.0001, 4.0873], [8.1727, -0.0001, 8.1727], [8.1728, 4.087, 0.0], [8.1813, 4.0787, 4.0785], [8.1814, 4.0786, 8.1815], [8.1728, 8.1729, -0.0001], [8.1814, 8.1815, 4.0785], [8.1814, 8.1814, 8.1815]]}}, {"defect": "Al on Sc's site", "stoichiometric": {"effective formation energy, eV": {"r²SCAN": 1.83, "PBEsol": 1.7, "RPBE": 1.54}}, "0.2 at.% more Al": {"effective formation energy, eV": {"r²SCAN": 0.12, "PBEsol": -0.01, "RPBE": 0.07}, "log10 of its share of the sites at 400 °C": {"r²SCAN": -3.5, "PBEsol": -2.9, "RPBE": -3.3}}, "0.2 at.% more Sc": {"effective formation energy, eV": {"r²SCAN": 3.59, "PBEsol": 3.35, "RPBE": 3.06}}, "r²SCAN relaxation volume": -0.7, "in r²SCAN": {"parts": [{"part": "Al on Sc's site", "neighbours": {"Al": "12 at 2.83"}, "Bader charge": 0.21, "Bader volume": 15.2}]}, "structure": {"elements, in order": "Al82Sc26", "positions": [[-0.0001, 2.0039, 2.0041], [2.0032, 0.0, 2.0032], [2.0034, 2.0032, 0.0], [0.0, 2.0508, 6.13], [2.0509, -0.0001, 6.13], [2.0346, 2.0343, 4.0792], [0.0001, 2.0036, 10.2561], [2.003, 0.0001, 10.2568], [2.0346, 2.0344, 8.1807], [-0.0001, 6.1299, 2.0509], [2.0346, 4.0793, 2.0346], [2.0509, 6.13, 0.0001], [0.0, 6.13, 6.13], [2.0435, 4.086, 6.1299], [2.0434, 6.1299, 4.0858], [0.0001, 6.1301, 10.209], [2.0347, 4.0794, 10.2253], [2.0434, 6.1299, 8.1739], [-0.0001, 10.2563, 2.0033], [2.0344, 8.1808, 2.0344], [2.0026, 10.2571, 0.0001], [0.0, 10.2089, 6.1301], [2.0434, 8.174, 6.13], [2.0344, 10.2254, 4.0792], [0.0001, 10.2568, 10.2571], [2.0344, 8.1809, 10.2256], [2.0345, 10.2254, 8.1808], [4.079, 2.0343, 2.0344], [6.1298, -0.0001, 2.0507], [6.1297, 2.0506, 0.0], [4.0859, 2.0433, 6.1299], [6.1298, 0.0001, 6.1299], [6.13, 2.0432, 4.0858], [4.079, 2.0343, 10.2254], [6.1299, 0.0, 10.2091], [6.1299, 2.0433, 8.1739], [4.086, 6.1299, 2.0433], [6.1299, 4.0859, 2.0433], [6.1298, 6.13, -0.0002], [4.0857, 6.1299, 6.13], [6.13, 4.0855, 6.1299], [6.13, 6.1299, 4.0855], [4.0859, 6.1299, 10.2166], [6.13, 4.0858, 10.2165], [6.1299, 6.1299, 8.1744], [4.079, 10.2255, 2.0343], [6.1299, 8.174, 2.0433], [6.1298, 10.2092, 0.0], [4.0859, 10.2165, 6.1299], [6.13, 8.1744, 6.13], [6.1299, 10.2165, 4.0859], [4.079, 10.2256, 10.2256], [6.13, 8.1741, 10.2166], [6.13, 10.2165, 8.1739], [8.1806, 2.0344, 2.0344], [10.2563, 0.0, 2.0038], [10.2559, 2.0042, -0.0001], [8.174, 2.0432, 6.13], [10.2092, -0.0001, 6.1299], [10.2254, 2.0345, 4.0791], [8.1807, 2.0345, 10.2253], [10.2568, 0.0001, 10.2561], [10.2254, 2.0345, 8.1807], [8.1739, 6.1299, 2.0433], [10.2252, 4.0793, 2.0347], [10.2091, 6.13, 0.0], [8.1743, 6.1299, 6.1299], [10.2165, 4.086, 6.1299], [10.2165, 6.1299, 4.086], [8.174, 6.1299, 10.2165], [10.2252, 4.0793, 10.2252], [10.2166, 6.1299, 8.1739], [8.1805, 10.2254, 2.0344], [10.2255, 8.1808, 2.0344], [10.2568, 10.2563, 0.0], [8.1739, 10.2165, 6.13], [10.2166, 8.174, 6.13], [10.2255, 10.2253, 4.0791], [8.1807, 10.2254, 10.2254], [10.2255, 8.1809, 10.2256], [10.2256, 10.2254, 8.1808], [-0.0012, 0.0012, 0.0007], [0.0, -0.0001, 4.1219], [0.0001, 0.0, 8.138], [0.0, 4.1216, -0.0001], [0.0001, 4.0853, 4.0853], [0.0, 4.0851, 8.1748], [0.0, 8.1378, 0.0], [0.0, 8.1745, 4.0853], [0.0001, 8.1746, 8.1748], [4.1215, 0.0, -0.0001], [4.0853, -0.0001, 4.0851], [4.0853, -0.0001, 8.1746], [4.0853, 4.0851, 0.0], [4.0792, 4.079, 4.0791], [4.0793, 4.0791, 8.1807], [4.0853, 8.1747, 0.0], [4.0791, 8.1807, 4.0791], [4.0792, 8.1808, 8.1809], [8.1384, 0.0, -0.0001], [8.1746, -0.0001, 4.0852], [8.1748, -0.0001, 8.1747], [8.1746, 4.0851, 0.0], [8.1807, 4.0791, 4.0792], [8.1808, 4.0791, 8.1807], [8.1746, 8.1747, 0.0], [8.1808, 8.1806, 4.0791], [8.1808, 8.1807, 8.1808]]}}, {"defect": "Sc on Al's site", "stoichiometric": {"effective formation energy, eV": {"r²SCAN": 1.77, "PBEsol": 1.65, "RPBE": 1.52}, "log10 of its share of the sites at 400 °C": {"PBEsol": -11.1}}, "0.2 at.% more Al": {"effective formation energy, eV": {"r²SCAN": 3.47, "PBEsol": 3.36, "RPBE": 2.99}}, "0.2 at.% more Sc": {"effective formation energy, eV": {"r²SCAN": 0.0, "PBEsol": 0.0, "RPBE": 0.0}, "log10 of its share of the sites at 400 °C": {"r²SCAN": -2.7, "PBEsol": -2.7, "RPBE": -2.7}}, "in r²SCAN": {"parts": [{"part": "Sc on Al's site", "neighbours": {"Al": "8 at 2.90", "Sc": "4 at 2.97"}, "Bader charge": 1.22, "Bader volume": 12.1}]}, "structure": {"elements, in order": "Al80Sc28", "positions": [[2.0448, -0.016, 2.0433], [2.0448, 2.0433, -0.0159], [0.0001, 2.0432, 6.1221], [2.0553, -0.0024, 6.1389], [2.0448, 2.0432, 4.1027], [0.0001, 2.0433, 10.2244], [2.0553, -0.0023, 10.2076], [2.0526, 2.0433, 8.1732], [0.0001, 6.1218, 2.0433], [2.0449, 4.1025, 2.0433], [2.0552, 6.1389, -0.0024], [0.0, 6.144, 6.144], [2.0553, 4.0889, 6.1389], [2.0553, 6.1389, 4.089], [-0.0001, 6.144, 10.2026], [2.0552, 4.0889, 10.2076], [2.046, 6.1312, 8.1733], [0.0002, 10.2242, 2.0433], [2.0526, 8.1732, 2.0433], [2.0554, 10.2076, -0.0023], [0.0, 10.2025, 6.1441], [2.046, 8.1732, 6.1312], [2.0554, 10.2076, 4.0889], [0.0, 10.2025, 10.2025], [2.0461, 8.1732, 10.2153], [2.046, 10.2153, 8.1733], [4.0684, 2.0433, 2.0433], [6.13, -0.0012, 2.0433], [6.1299, 2.0432, -0.0011], [4.0864, 2.0432, 6.1299], [6.13, -0.0019, 6.1335], [6.1298, 2.0433, 4.0877], [4.0862, 2.0433, 10.2167], [6.13, -0.0018, 10.213], [6.1299, 2.0433, 8.1733], [4.0863, 6.1298, 2.0433], [6.1299, 4.0878, 2.0434], [6.13, 6.1334, -0.0019], [4.091, 6.1327, 6.1327], [6.1299, 4.0885, 6.1335], [6.13, 6.1335, 4.0885], [4.091, 6.1327, 10.2138], [6.13, 4.0884, 10.213], [6.1299, 6.1316, 8.1733], [4.0864, 10.2166, 2.0433], [6.13, 8.1733, 2.0433], [6.13, 10.2129, -0.002], [4.0908, 10.2138, 6.1327], [6.13, 8.1732, 6.1317], [6.1301, 10.2129, 4.0885], [4.0909, 10.2138, 10.2138], [6.13, 8.1731, 10.2149], [6.1299, 10.2148, 8.1733], [8.1916, 2.0434, 2.0434], [10.2149, -0.017, 2.0433], [10.215, 2.0434, -0.0168], [8.1735, 2.0433, 6.1301], [10.2046, -0.0025, 6.1392], [10.2149, 2.0433, 4.1036], [8.1737, 2.0433, 10.2166], [10.2046, -0.0024, 10.2075], [10.2073, 2.0433, 8.1733], [8.1736, 6.1299, 2.0433], [10.215, 4.1035, 2.0433], [10.2046, 6.1391, -0.0023], [8.1689, 6.1327, 6.1327], [10.2045, 4.089, 6.1391], [10.2046, 6.1391, 4.089], [8.169, 6.1327, 10.2139], [10.2046, 4.089, 10.2076], [10.2138, 6.1313, 8.1732], [8.1736, 10.2165, 2.0433], [10.2074, 8.1733, 2.0433], [10.2046, 10.2075, -0.0025], [8.1691, 10.2138, 6.1328], [10.2139, 8.1732, 6.1312], [10.2047, 10.2074, 4.0891], [8.1689, 10.2139, 10.2138], [10.2138, 8.1733, 10.2153], [10.214, 10.2153, 8.1733], [-0.0001, -0.0585, -0.0583], [-0.0003, -0.0585, 4.145], [0.0001, 0.0057, 8.1733], [-0.0001, 4.1449, -0.0585], [0.0, 4.145, 4.1452], [0.0, 4.0809, 8.1732], [0.0, 8.1734, 0.0057], [0.0001, 8.1732, 4.0809], [0.0, 8.1732, 8.1733], [4.1002, -0.0066, -0.0065], [4.1003, -0.0066, 4.0931], [4.0912, -0.0018, 8.1733], [4.1002, 4.0931, -0.0066], [4.1002, 4.0932, 4.0932], [4.0912, 4.0882, 8.1733], [4.0913, 8.1732, -0.0017], [4.0912, 8.1732, 4.0883], [4.0882, 8.1733, 8.1732], [8.1598, -0.0065, -0.0065], [8.1598, -0.0066, 4.0932], [8.1686, -0.0018, 8.1733], [8.1597, 4.0931, -0.0066], [8.1597, 4.0931, 4.0932], [8.1687, 4.0883, 8.1733], [8.1687, 8.1732, -0.0017], [8.1687, 8.1732, 4.0884], [8.1717, 8.1733, 8.1733], [-0.001, 2.0433, 2.0434]]}}, {"defect": "Al interstitial", "stoichiometric": {"effective formation energy, eV": {"r²SCAN": 3.09, "PBEsol": 3.21, "RPBE": 2.83}}, "0.2 at.% more Al": {"effective formation energy, eV": {"r²SCAN": 2.66, "PBEsol": 2.78, "RPBE": 2.46}}, "0.2 at.% more Sc": {"effective formation energy, eV": {"r²SCAN": 3.53, "PBEsol": 3.62, "RPBE": 3.21}}, "r²SCAN relaxation volume": 25.9, "in r²SCAN": {"parts": [{"part": "Al interstitial", "neighbours": {"Al": "6 at 2.53"}}]}, "structure": {"elements, in order": "Al82Sc27", "positions": [[0.0658, 2.0956, 2.0433], [2.0955, 0.0659, 2.0433], [2.0378, 2.0378, -0.0104], [0.0103, 2.0378, 6.1244], [2.0378, 0.0103, 6.1244], [2.0378, 2.0378, 4.0969], [0.0103, 2.0378, 10.222], [2.0378, 0.0104, 10.222], [2.0507, 2.0507, 8.1732], [0.0658, 6.0777, 2.0433], [2.0587, 4.0866, 2.0432], [2.0378, 6.1354, -0.0104], [0.0103, 6.1354, 6.1244], [2.0507, 4.0867, 6.1373], [2.0378, 6.1354, 4.0969], [0.0103, 6.1354, 10.222], [2.0507, 4.0866, 10.2091], [2.0507, 6.1225, 8.1732], [0.4821, 10.2166, 2.0432], [2.0955, 8.1074, 2.0432], [2.0955, 10.2166, -0.0659], [0.0658, 10.2166, 6.1822], [2.0378, 8.1629, 6.1244], [2.0955, 10.2166, 4.1524], [0.0657, 10.2166, 10.1643], [2.0378, 8.1629, 10.222], [2.0586, 10.2166, 8.1732], [4.0866, 2.0587, 2.0432], [6.0777, 0.0658, 2.0432], [6.1354, 2.0378, -0.0104], [4.0866, 2.0507, 6.1373], [6.1354, 0.0104, 6.1244], [6.1354, 2.0378, 4.0969], [4.0866, 2.0508, 10.2091], [6.1354, 0.0104, 10.222], [6.1224, 2.0508, 8.1732], [4.0866, 6.1145, 2.0432], [6.1145, 4.0866, 2.0432], [6.1354, 6.1354, -0.0105], [4.0866, 6.1225, 6.1373], [6.1224, 4.0866, 6.1373], [6.1354, 6.1354, 4.0969], [4.0866, 6.1225, 10.2091], [6.1224, 4.0866, 10.2091], [6.1224, 6.1225, 8.1732], [4.0866, 10.2166, 2.0432], [6.0777, 8.1075, 2.0432], [6.0777, 10.2166, -0.0659], [4.0866, 10.2166, 6.1453], [6.1354, 8.1629, 6.1244], [6.0777, 10.2166, 4.1523], [4.0866, 10.2166, 10.2011], [6.1354, 8.1628, 10.222], [6.1145, 10.2166, 8.1732], [8.1074, 2.0955, 2.0432], [10.2165, 0.482, 2.0432], [10.2165, 2.0955, -0.0659], [8.1628, 2.0378, 6.1244], [10.2165, 0.0659, 6.1822], [10.2165, 2.0956, 4.1524], [8.1628, 2.0378, 10.222], [10.2165, 0.0657, 10.1643], [10.2165, 2.0587, 8.1732], [8.1074, 6.0777, 2.0432], [10.2165, 4.0866, 2.0432], [10.2165, 6.0777, -0.0659], [8.1628, 6.1354, 6.1244], [10.2165, 4.0866, 6.1453], [10.2165, 6.0777, 4.1524], [8.1628, 6.1354, 10.222], [10.2165, 4.0866, 10.2011], [10.2165, 6.1145, 8.1732], [7.6913, 10.2166, 2.0432], [10.2165, 7.6912, 2.0432], [10.2167, 10.2166, 2.0436], [8.1073, 10.2166, 6.1821], [10.2165, 8.1074, 6.1821], [10.2165, 10.2166, 4.5688], [8.1074, 10.2166, 10.1643], [10.2165, 8.1075, 10.1643], [10.2165, 10.2166, 8.1732], [-2.0434, -2.0434, -0.4819], [-0.0342, -0.0342, 4.0524], [0.0192, 0.0193, 8.1733], [0.0192, 4.0866, -0.0194], [0.0192, 4.0866, 4.1059], [-0.0008, 4.0866, 8.1732], [-0.0342, 8.2074, 0.0341], [-0.0342, 8.2075, 4.0524], [0.0192, 8.154, 8.1733], [4.0866, 0.0193, -0.0194], [4.0866, 0.0193, 4.1059], [4.0866, -0.0008, 8.1732], [4.0866, 4.0866, 0.0007], [4.0866, 4.0866, 4.0858], [4.0865, 4.0866, 8.1732], [4.0866, 8.154, -0.0194], [4.0866, 8.154, 4.1059], [4.0866, 8.174, 8.1732], [8.2073, -0.0341, 0.034], [8.2074, -0.0342, 4.0524], [8.1539, 0.0193, 8.1732], [8.1539, 4.0866, -0.0194], [8.1539, 4.0866, 4.1058], [8.174, 4.0866, 8.1732], [8.2073, 8.2073, 0.034], [8.2074, 8.2074, 4.0524], [8.1539, 8.154, 8.1732], [-0.0342, -0.0341, 0.0341]]}}, {"defect": "Al interstitial", "stoichiometric": {"effective formation energy, eV": {"r²SCAN": 3.17, "PBEsol": 3.25, "RPBE": 2.88}, "log10 of its share of the sites at 400 °C": {"PBEsol": -21.0}}, "0.2 at.% more Al": {"effective formation energy, eV": {"r²SCAN": 2.74, "PBEsol": 2.82, "RPBE": 2.51}, "log10 of its share of the sites at 400 °C": {"r²SCAN": -18.0, "PBEsol": -18.7, "RPBE": -16.3}}, "0.2 at.% more Sc": {"effective formation energy, eV": {"r²SCAN": 3.61, "PBEsol": 3.66, "RPBE": 3.26}, "log10 of its share of the sites at 400 °C": {"r²SCAN": -22.7, "PBEsol": -23.1, "RPBE": -20.1}}, "r²SCAN relaxation volume": 25.9, "note": "It has an unstable vibration, of 0.41i THz, and so may not be a minimum, though that counts here as a soft, stable one.", "in r²SCAN": {"parts": [{"part": "Al interstitial", "neighbours": {"Al": "1 at 2.40, 4 at 2.52, 1 at 2.88", "Sc": "4 at 3.01"}}], "dumbbell": "Al and Al share Al's site, 2.40 Å apart along about ⟨100⟩.", "other atoms far off any site, with that distance": [["Al", 1.2]]}}, {"defect": "Sc on Al's site and Al interstitial, which the Sc interstitial can turn into", "stoichiometric": {"effective formation energy, eV": {"r²SCAN": 4.29, "PBEsol": 4.28, "RPBE": 3.82}}, "0.2 at.% more Al": {"effective formation energy, eV": {"r²SCAN": 5.57, "PBEsol": 5.56, "RPBE": 4.92}, "log10 of its share of the sites at 400 °C": {"r²SCAN": -35.2, "PBEsol": -34.9, "RPBE": -30.2}}, "0.2 at.% more Sc": {"effective formation energy, eV": {"r²SCAN": 2.96, "PBEsol": 3.04, "RPBE": 2.68}}, "r²SCAN relaxation volume": 36.4, "in r²SCAN": {"parts": [{"part": "Sc on Al's site", "neighbours": {"Al": "1 at 2.81, 8 at 2.95", "Sc": "4 at 3.01"}}, {"part": "Al interstitial", "neighbours": {"Al": "1 at 2.38, 4 at 2.52, 1 at 2.89", "Sc": "4 at 3.01"}}], "dumbbell": "Al and Al share Al's site, 2.38 Å apart along about ⟨100⟩.", "the parts' distances from each other, from an antisite's lattice site": [5.29], "other atoms far off any site, with that distance": [["Al", 1.17]]}, "structure": {"elements, in order": "Al81Sc28", "positions": [[2.0331, 0.0081, 2.0432], [2.033, 2.0432, 0.0082], [0.0677, 2.0432, 6.162], [2.0559, -0.0189, 6.1487], [2.0331, 2.0432, 4.0784], [0.068, 2.0435, 10.1837], [2.056, -0.0188, 10.1976], [2.0516, 2.0434, 8.1731], [0.0677, 6.162, 2.0433], [2.0331, 4.0781, 2.0434], [2.0561, 6.1488, -0.0189], [0.0044, 6.1542, 6.154], [2.0558, 4.1055, 6.1487], [2.0557, 6.1485, 4.1056], [0.0045, 6.1542, 10.1923], [2.0561, 4.1055, 10.1978], [2.0474, 6.1447, 8.1731], [0.0679, 10.1843, 2.0431], [2.0517, 8.1734, 2.0432], [2.056, 10.1979, -0.019], [0.0044, 10.1923, 6.1543], [2.0472, 8.1733, 6.1448], [2.0561, 10.1979, 4.1055], [0.0043, 10.1922, 10.192], [2.0474, 8.1732, 10.2018], [2.0473, 10.2018, 8.1731], [4.0746, 2.0432, 2.0433], [6.0263, -0.2952, 2.0431], [6.0262, 2.0433, -0.2959], [4.0192, 2.0435, 6.1646], [6.1339, -0.0305, 6.1469], [6.0261, 2.0434, 4.3821], [4.0193, 2.0434, 10.1818], [6.1341, -0.0302, 10.1994], [6.1234, 2.0434, 8.1734], [4.0197, 6.1648, 2.0433], [6.0266, 4.3827, 2.0434], [6.134, 6.1472, -0.0304], [4.0909, 6.1405, 6.1406], [6.1339, 4.1172, 6.1471], [6.134, 6.1473, 4.1172], [4.091, 6.1406, 10.206], [6.134, 4.1171, 10.1995], [6.1372, 6.1387, 8.1733], [4.0196, 10.1818, 2.0434], [6.1233, 8.1732, 2.0435], [6.1342, 10.1998, -0.0305], [4.0907, 10.206, 6.1406], [6.1372, 8.1733, 6.1385], [6.1339, 10.1994, 4.1168], [4.091, 10.2061, 10.2058], [6.1372, 8.1734, 10.2079], [6.1371, 10.2079, 8.1732], [6.9687, 2.0436, 2.0429], [10.3354, -0.2817, 2.0432], [9.3463, 2.044, 2.0431], [8.183, 2.0434, 6.1638], [10.2034, -0.0281, 6.1512], [10.3352, 2.0429, 4.3687], [8.1832, 2.0434, 10.1826], [10.2035, -0.0279, 10.1951], [10.2163, 2.0433, 8.1731], [8.1833, 6.164, 2.0435], [10.3353, 4.3692, 2.0434], [10.2037, 6.1511, -0.0277], [8.1708, 6.1127, 6.1126], [10.2037, 4.1146, 6.1511], [10.2038, 6.1511, 4.1146], [8.1707, 6.1125, 10.2341], [10.2039, 4.1146, 10.1954], [10.2103, 6.1377, 8.1731], [8.1828, 10.1831, 2.0433], [10.2164, 8.1732, 2.0433], [10.2034, 10.1954, -0.0282], [8.1706, 10.2341, 6.1123], [10.2105, 8.1734, 6.1377], [10.2034, 10.1955, 4.1147], [8.1707, 10.2342, 10.2342], [10.2103, 8.1733, 10.2089], [10.2104, 10.2088, 8.1732], [-1.9241, 2.0432, -0.2823], [0.0329, -0.0858, -0.0863], [0.0329, -0.0861, 4.1723], [0.0058, -0.0063, 8.1731], [0.0333, 4.1723, -0.0858], [0.0329, 4.1719, 4.1724], [0.006, 4.0932, 8.1731], [0.0059, 8.1733, -0.0064], [0.006, 8.1735, 4.093], [-0.0178, 8.1731, 8.1733], [4.0664, -0.0261, -0.0264], [4.0667, -0.0262, 4.1129], [4.0884, -0.0114, 8.1732], [4.0667, 4.1129, -0.0261], [4.0665, 4.113, 4.1128], [4.0883, 4.0983, 8.1733], [4.0886, 8.1736, -0.0117], [4.0881, 8.1732, 4.0983], [4.1128, 8.1732, 8.1733], [8.1583, 0.0883, 0.0876], [8.1577, 0.0878, 3.999], [8.1706, -0.0108, 8.1731], [8.1584, 3.999, 0.0878], [8.158, 3.9991, 3.9993], [8.1708, 4.0974, 8.1732], [8.1706, 8.1733, -0.0105], [8.1709, 8.1732, 4.0972], [8.1714, 8.1735, 8.1733], [-0.1001, 2.0428, 2.0432]]}}, {"defect": "Sc interstitial", "stoichiometric": {"effective formation energy, eV": {"r²SCAN": 4.51, "PBEsol": 4.48, "RPBE": 3.98}, "log10 of its share of the sites at 400 °C": {"r²SCAN": -30.1, "PBEsol": -30.0, "RPBE": -26.1}}, "0.2 at.% more Al": {"effective formation energy, eV": {"r²SCAN": 5.79, "PBEsol": 5.76, "RPBE": 5.08}, "log10 of its share of the sites at 400 °C": {"r²SCAN": -37.2, "PBEsol": -36.8, "RPBE": -31.8}}, "0.2 at.% more Sc": {"effective formation energy, eV": {"r²SCAN": 3.18, "PBEsol": 3.24, "RPBE": 2.84}, "log10 of its share of the sites at 400 °C": {"r²SCAN": -23.2, "PBEsol": -23.7, "RPBE": -20.6}}, "r²SCAN relaxation volume": 40.1, "in r²SCAN": {"parts": [{"part": "Sc interstitial", "neighbours": {"Al": "6 at 2.58"}}]}}], "run_times": ["r²SCAN relaxation of the crystal, and its stresses in each functional, in our DFT code (4 atoms): 18 s on 16 vCPUs (AMD EPYC).", "r²SCAN relaxation in our DFT code, 6 runs (108 to 109 atoms): 8 to 12 s each on one H200.", "r²SCAN single point, with a search for lower electronic states, in our DFT code, 9 runs (107 to 109 atoms): 13 to 19 s each on one H200.", "PBEsol single point, with a search for lower electronic states, in our DFT code, 9 runs (107 to 109 atoms): 10 to 20 s each on one H200.", "RPBE single point, with a search for lower electronic states, in our DFT code, 9 runs (107 to 109 atoms): 11 to 19 s each on one H200.", "r²SCAN vibrations in our DFT code, 8 runs (107 to 109 atoms): 8 to 65 s each on one H200.", "search for forms on a learned potential, 6 runs (107 to 109 atoms): 27 to 118 s each on 16 vCPUs (AMD EPYC, Intel Xeon).", "r²SCAN single points on proposed structures in our DFT code, 6 runs (107 to 109 atoms): 13 to 28 s each on 16 vCPUs (AMD EPYC).", "r²SCAN relaxation in our DFT code, 3 runs (107 to 109 atoms): 19 to 22 s each on 16 vCPUs (AMD EPYC)."]}